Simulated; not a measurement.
{"material": "P2₁3 ZrOS(100) on C2/c Ba₂ZnO₃(001)", "family": "junctions of semiconductors and insulators", "design": {"substrate": "Ba2ZnO3", "film": "ZrOS", "fit": 1}, "method": "One abrupt interface between two stoichiometric slabs in vacuum, at 0 K, with the film strained to the substrate. Indices are on the axes of each space group's standard setting. Each crystal was relaxed beforehand in r²SCAN+rVV10 in VASP. The learned potential PET-MAD ranked its faces and endings, and with D3 chose the arrangement, and but for magnetic metals and some other magnets set the film's thinning and inner displacements and each slab's far face, which DFT holds as they are. r²SCAN+rVV10 in our DFT code (PAW, 480 eV, dipole correction) relaxed up to 6 Å on each side of the interface, and the same atoms of each slab alone, for up to three pairs of endings. The values are those of the pair with the highest work of separation less the cost of its two cuts, which is the potential's less what the bare slabs gain in DFT. Band edges are those of the unstrained bulk crystals in HSE06, plus any spin–orbit shift from r²SCAN in VASP, lined up by the atoms' potentials in each slab's middle, and followed to the interface along any field there.", "check_against_measurements": {"summary": "The valence offsets were compared with published measurements on 103 pairs, whatever face was measured, and the conduction offsets on 40, many of them derived from measured gaps. They were 0.91 and 0.93 eV off (root mean square). Half of the valence offsets were within 0.38 eV, but 19 missed by over 1 eV, and the worst by 3.9 eV. Sorted afterwards, those with a face that is said to be made neutral by a partly filled plane, or with a warning of a field, did no better than predicting no change, and those with a gap of over 6 eV were about 1.2 eV off. The work and the dipole are unchecked. About a fifth of the library was added after this comparison: most of its magnets, ordered alloys and semimetals, every crystal of over 24 atoms, and those with Pr, Nd or a noble gas.", "properties": {"valence offset": {"bar": "missed, with a mean error in a change of 0.92 eV, against a bar of 0.35 and 1.76 for predicting no change", "least_change_taken_as_resolved": "0.95 eV"}, "conduction offset": {"bar": "missed, with a mean error in a change of 0.70 eV, against a bar of 0.35 and 1.42 for predicting no change", "least_change_taken_as_resolved": "0.95 eV"}}}, "known_limit": "Our DFT code often warns that a k-mesh, which is shifted off Γ, lacks the crystal's symmetry. For 107 bulk crystals with that warning, the HSE06 gaps were within 0.1 eV of VASP's. Its effect on the slabs is untested.", "warnings": ["Nothing tests how far the two crystals would react in time, or whether this interface could be grown. Other faces, endings or oxygen contents can give very different values."], "caution": "Some of these results are doubtful; see the notes after them.", "substrate": {"formula": "Ba2ZnO3", "space_group": "C2/c", "lattice_lengths_A": [5.803, 11.328, 12.557], "face": "(001)", "cells_in_the_ending": 1, "outer_planes_before_relaxing": "O, Ba at 0.5 Å, BaO at 1.4 Å, Zn at 1.6 Å", "on_the_relaxed_bare_face": "each element's outermost atom lies at a depth of 0.0 Å for O, 0.3 Å for Ba and 1.3 Å for Zn", "hse06_gap_eV": 4.47, "r2scan_rvv10_gap_without_spin_orbit_coupling_eV": 3.44, "spin_orbit_coupling_included": true, "bare_ionisation_energy_eV": 5.2, "bare_electron_affinity_eV": 0.74}, "film": {"formula": "ZrOS", "space_group": "P2_13", "lattice_lengths_A": [5.708, 5.708, 5.708], "face": "(100)", "cells_in_the_ending": 1, "outer_planes_before_relaxing": "Zr, OS at 0.5 Å, OS at 1.5 Å, Zr at 2.0 Å", "on_the_relaxed_bare_face": "each element's outermost atom lies at a depth of 0.0 Å for O, 0.1 Å for S and 0.2 Å for Zr", "note": "The lattice lengths are the unstrained crystal's, and the bare levels the strained film's.", "hse06_gap_eV": 3.48, "r2scan_rvv10_gap_without_spin_orbit_coupling_eV": 2.82, "spin_orbit_coupling_included": true, "bare_ionisation_energy_eV": 5.92, "bare_electron_affinity_eV": 2.44}, "fit": "2 cells of ZrOS(100) on 2 of Ba₂ZnO₃(001), with [010] along [100], in 65.7 Å² and 156 atoms; the film is strained by +1.7% and −0.8% in the plane and −0.4% along its normal", "values": {"valence_offset_eV": 0.73, "conduction_offset_eV": -0.26, "work_of_separation_J_per_m2": 2.07, "shortest_distance_across_A": 1.94, "interface_dipole_eV": 1.45, "alignment": "straddling (type I), with the lower conduction edge in ZrOS and the higher valence edge in ZrOS"}, "standard_errors": {"work_of_separation_J_per_m2": 0.08, "valence_offset_eV": 0.26, "conduction_offset_eV": 0.26, "interface_dipole_eV": 0.23, "shortest_distance_across_A": 0.01}, "definitions": {"valence_offset_eV": "The film's valence edge less the substrate's.", "conduction_offset_eV": "The film's conduction edge less the substrate's.", "work_of_separation_J_per_m2": "The energy to part the interface into two relaxed slabs, with the film still strained.", "shortest_distance_across_A": "The shortest distance between an atom of the substrate and one of the film.", "interface_dipole_eV": "How far joining raises the film's levels against the substrate's, from where a common vacuum level puts them.", "standard_errors": "Rough allowances for tied endings, a field in a slab, charge in r²SCAN's bands or a semimetal's gap on the k-mesh. They aren't statistical, and leave out the method's own error."}, "search": ["the learned potential PET-MAD, with D3's dispersion, relaxed 96 placings of 3 pairs of endings, and has a work of separation of 2.10 J/m² for this one", "Ba₂ZnO₃ ends, before relaxing and in one cell of its face, in O, Ba at 0.5 Å, BaO at 1.4 Å, Zn at 1.6 Å", "ZrOS ends, before relaxing and in one cell of its face, in Zr, OS at 0.5 Å, OS at 1.5 Å, Zr at 2.0 Å", "ZrOS is chiral, and the search may have laid it in either hand"], "other_endings": ["in the same DFT with ZrOS ending in OS, Zr at 0.5 Å, Zr at 1.4 Å, OS at 1.9 Å, which ranks 0.07 J/m² behind: valence offset +0.22 eV, conduction offset −0.77 eV, dipole +1.91 eV and work of separation 1.92 J/m², with a bare ionisation energy of 6.89 eV for ZrOS and Zr–O nearest across (its joined cell's furthest atom, of Zr, moved 1.32 Å; less sure, for a rearranged joined cell and the start of a reaction or of mixing)", "in the same DFT with ZrOS ending in S, O at 1.0 Å, Zr at 1.5 Å, Zr at 2.3 Å, which ranks 0.12 J/m² behind: valence offset +0.37 eV, conduction offset −0.62 eV, dipole +2.86 eV and work of separation 1.92 J/m², with a bare ionisation energy of 7.70 eV for ZrOS and Zr–O nearest across (its joined cell's furthest atom, of S, moved 1.66 Å; less sure, for a rearranged joined cell)", "another pair of endings ties with the first, in this ranking or in the potential's alone, so its values could have come first"], "bonding": "shortest distance across 1.94 Å (Zr–O, the film's atom first); contacts within 1.17 times their covalent radii and 0.7 Å of both atoms' shortest: Zr–O 3.0 per nm² at 1.94–1.95 Å, O–Ba 3.0 per nm² at 2.69–3.12 Å, S–Ba 4.6 per nm² at 3.00–3.30 Å", "structure": {"cell_A": [[5.803, 0.0, 0.0], [0.0, 11.328, 0.0], [0.0, 0.0, 51.2]], "symbols": "O Ba O Ba Zn O O Zn Ba O Ba O O Ba O Ba Zn O O Zn Ba O Ba O O Ba O Ba Zn O O Zn Ba O Ba O O Ba O Ba Zn O O Zn Ba O Ba O O Ba O Ba Zn O O Zn Ba O Ba O O Ba O Ba Zn O O Zn Ba O Ba O Zr O S S O Zr Zr O S S O Zr Zr O S S O Zr Zr O S S O Zr Zr O S S O Zr Zr O S S O Zr Zr O S S O Zr Zr O S S O Zr Zr O S S O Zr Zr O S S O Zr Zr O S S O Zr Zr O S S O Zr Zr O S S O Zr Zr O S S O Zr", "substrate_atoms": 72, "positions_from_the_learned_potential_A": [[0.7, 4.36, 6.73], [3.18, 4.28, 7.04], [2.92, 1.95, 7.89], [0.33, 2.32, 8.1], [3.25, 0.02, 8.06], [4.91, 11.28, 9.18], [4.86, 4.57, 9.22], [0.7, 11.31, 10.3], [3.59, 2.31, 10.49], [0.96, 1.92, 10.7], [0.69, 4.48, 11.41], [3.44, 4.55, 11.94], [3.75, 1.12, 12.81], [0.7, 1.18, 13.32], [0.4, 3.73, 14.04], [3.6, 3.34, 14.29], [0.69, 5.64, 14.42], [2.33, 5.63, 15.51], [2.33, 1.08, 15.51], [3.97, 5.64, 16.6], [1.06, 3.34, 16.73], [4.26, 3.73, 16.98], [3.96, 1.18, 17.7], [0.92, 1.12, 18.21], [1.23, 4.55, 19.07], [3.97, 4.52, 19.58], [3.76, 1.89, 20.33], [1.04, 2.35, 20.48], [4.04, 11.28, 20.72], [5.64, 11.32, 21.92], [5.56, 4.63, 22.06], [1.66, 0.12, 22.73], [4.2, 2.31, 22.83], [1.77, 2.04, 22.92], [0.95, 3.68, 24.61], [2.91, 5.55, 24.44], [3.61, 10.02, 6.73], [0.28, 9.94, 7.04], [0.01, 7.61, 7.89], [3.23, 7.99, 8.1], [0.35, 5.69, 8.06], [2.01, 5.61, 9.18], [1.96, 10.24, 9.22], [3.6, 5.65, 10.3], [0.68, 7.97, 10.49], [3.86, 7.58, 10.7], [3.59, 10.14, 11.41], [0.54, 10.21, 11.94], [0.85, 6.78, 12.81], [3.6, 6.84, 13.32], [3.3, 9.39, 14.04], [0.7, 9.0, 14.29], [3.59, 11.31, 14.42], [5.23, 11.3, 15.51], [5.23, 6.74, 15.51], [1.07, 11.31, 16.6], [3.96, 9.0, 16.73], [1.36, 9.39, 16.98], [1.06, 6.84, 17.7], [3.82, 6.78, 18.21], [4.13, 10.21, 19.07], [1.11, 10.08, 19.61], [0.79, 7.54, 20.33], [4.01, 8.01, 20.55], [1.03, 5.62, 20.75], [2.79, 5.76, 21.56], [2.74, 10.18, 21.72], [4.22, 5.82, 22.91], [1.55, 7.61, 23.08], [4.78, 7.68, 23.04], [4.8, 9.93, 24.07], [2.41, 10.84, 24.46], [5.34, 6.34, 44.19], [3.62, 5.58, 44.47], [1.04, 10.08, 44.36], [4.08, 8.27, 43.33], [1.14, 7.33, 43.32], [2.56, 5.97, 42.85], [0.54, 8.83, 42.04], [2.12, 10.1, 41.54], [4.99, 5.5, 41.62], [2.05, 7.34, 40.51], [5.04, 8.39, 40.45], [3.41, 9.6, 40.02], [5.53, 6.8, 39.21], [3.94, 5.52, 38.75], [1.12, 10.19, 38.68], [4.02, 8.29, 37.72], [1.04, 7.3, 37.66], [2.62, 6.02, 37.2], [0.55, 8.85, 36.36], [2.14, 10.13, 35.9], [4.96, 5.46, 35.83], [2.06, 7.36, 34.88], [5.04, 8.35, 34.81], [3.45, 9.63, 34.35], [5.53, 6.8, 33.52], [3.94, 5.52, 33.06], [1.12, 10.19, 32.99], [4.02, 8.29, 32.04], [1.04, 7.3, 31.97], [2.62, 6.02, 31.51], [0.52, 8.85, 30.68], [2.13, 10.1, 30.27], [4.98, 5.46, 30.19], [2.08, 7.33, 29.16], [5.01, 8.33, 29.15], [3.43, 9.63, 28.71], [5.62, 6.84, 27.8], [4.18, 5.43, 27.39], [1.04, 10.12, 27.44], [3.89, 8.32, 26.44], [0.84, 7.07, 26.06], [2.64, 6.22, 26.25], [5.34, 0.67, 44.19], [3.62, 11.25, 44.47], [1.04, 4.41, 44.36], [4.08, 2.61, 43.33], [1.14, 1.66, 43.32], [2.56, 0.3, 42.85], [0.54, 3.16, 42.04], [2.12, 4.44, 41.54], [4.99, 11.16, 41.62], [2.05, 1.68, 40.51], [5.04, 2.72, 40.45], [3.41, 3.94, 40.02], [5.53, 1.14, 39.21], [3.94, 11.19, 38.75], [1.12, 4.53, 38.68], [4.02, 2.63, 37.72], [1.04, 1.64, 37.66], [2.62, 0.36, 37.2], [0.55, 3.19, 36.36], [2.14, 4.47, 35.9], [4.96, 11.13, 35.83], [2.06, 1.69, 34.88], [5.04, 2.69, 34.81], [3.45, 3.97, 34.35], [5.53, 1.14, 33.52], [3.94, 11.19, 33.06], [1.12, 4.53, 32.99], [4.02, 2.63, 32.04], [1.04, 1.64, 31.97], [2.62, 0.36, 31.51], [0.53, 3.18, 30.66], [2.18, 4.42, 30.29], [4.94, 11.14, 30.17], [2.05, 1.66, 29.13], [5.03, 2.69, 29.07], [3.46, 3.98, 28.72], [5.45, 1.12, 27.81], [3.97, 11.11, 27.32], [1.23, 4.53, 27.5], [3.79, 2.59, 26.09], [0.69, 1.49, 26.13], [2.36, 0.43, 26.17]], "relaxed_positions_A": [[0.7, 4.36, 6.73], [3.18, 4.28, 7.04], [2.92, 1.95, 7.89], [0.33, 2.32, 8.1], [3.25, 0.02, 8.06], [4.91, 11.28, 9.18], [4.86, 4.57, 9.22], [0.7, 11.31, 10.3], [3.59, 2.31, 10.49], [0.96, 1.92, 10.7], [0.69, 4.48, 11.41], [3.44, 4.55, 11.94], [3.75, 1.12, 12.81], [0.7, 1.18, 13.32], [0.4, 3.73, 14.04], [3.6, 3.34, 14.29], [0.69, 5.64, 14.42], [2.33, 5.63, 15.51], [2.33, 1.08, 15.51], [3.97, 5.64, 16.6], [1.06, 3.34, 16.73], [4.26, 3.73, 16.98], [3.96, 1.18, 17.7], [0.92, 1.12, 18.21], [1.23, 4.55, 19.07], [3.96, 4.53, 19.59], [3.75, 1.89, 20.32], [1.03, 2.35, 20.49], [4.04, 11.28, 20.71], [5.63, 11.34, 21.92], [5.55, 4.61, 22.05], [1.66, 0.12, 22.72], [4.2, 2.3, 22.84], [1.77, 2.04, 22.91], [0.94, 3.69, 24.59], [2.91, 5.57, 24.42], [3.61, 10.02, 6.73], [0.28, 9.94, 7.04], [0.01, 7.61, 7.89], [3.23, 7.99, 8.1], [0.35, 5.69, 8.06], [2.01, 5.61, 9.18], [1.96, 10.24, 9.22], [3.6, 5.65, 10.3], [0.68, 7.97, 10.49], [3.86, 7.58, 10.7], [3.59, 10.14, 11.41], [0.54, 10.21, 11.94], [0.85, 6.78, 12.81], [3.6, 6.84, 13.32], [3.3, 9.39, 14.04], [0.7, 9.0, 14.29], [3.59, 11.31, 14.42], [5.23, 11.3, 15.51], [5.23, 6.74, 15.51], [1.07, 11.31, 16.6], [3.96, 9.0, 16.73], [1.36, 9.39, 16.98], [1.06, 6.84, 17.7], [3.82, 6.78, 18.21], [4.13, 10.21, 19.07], [1.11, 10.1, 19.6], [0.79, 7.55, 20.31], [4.01, 8.01, 20.54], [1.03, 5.64, 20.76], [2.79, 5.81, 21.55], [2.74, 10.17, 21.73], [4.23, 5.83, 22.9], [1.56, 7.66, 23.08], [4.79, 7.69, 23.04], [4.79, 9.93, 24.06], [2.42, 10.87, 24.45], [5.35, 6.34, 44.21], [3.63, 5.59, 44.49], [1.04, 10.08, 44.37], [4.08, 8.28, 43.35], [1.14, 7.33, 43.33], [2.57, 5.97, 42.86], [0.54, 8.83, 42.06], [2.12, 10.11, 41.55], [4.99, 5.5, 41.63], [2.05, 7.35, 40.52], [5.05, 8.39, 40.47], [3.42, 9.6, 40.03], [5.53, 6.81, 39.22], [3.94, 5.53, 38.76], [1.12, 10.2, 38.69], [4.02, 8.3, 37.73], [1.04, 7.31, 37.67], [2.63, 6.02, 37.21], [0.55, 8.86, 36.37], [2.14, 10.14, 35.91], [4.96, 5.47, 35.85], [2.06, 7.36, 34.89], [5.04, 8.36, 34.82], [3.45, 9.64, 34.36], [5.53, 6.81, 33.53], [3.94, 5.53, 33.07], [1.12, 10.2, 33.0], [4.02, 8.3, 32.05], [1.04, 7.31, 31.98], [2.63, 6.02, 31.52], [0.52, 8.86, 30.68], [2.14, 10.1, 30.28], [4.98, 5.46, 30.2], [2.08, 7.33, 29.18], [5.02, 8.34, 29.15], [3.43, 9.62, 28.72], [5.62, 6.84, 27.79], [4.16, 5.44, 27.41], [1.04, 10.12, 27.43], [3.9, 8.33, 26.44], [0.85, 7.07, 26.06], [2.65, 6.23, 26.24], [5.35, 0.68, 44.21], [3.63, 11.25, 44.49], [1.04, 4.42, 44.37], [4.08, 2.62, 43.35], [1.14, 1.67, 43.33], [2.57, 0.31, 42.86], [0.54, 3.17, 42.06], [2.12, 4.44, 41.55], [4.99, 11.17, 41.63], [2.05, 1.68, 40.52], [5.05, 2.73, 40.47], [3.42, 3.94, 40.03], [5.53, 1.14, 39.22], [3.94, 11.19, 38.76], [1.12, 4.53, 38.69], [4.02, 2.64, 37.73], [1.04, 1.64, 37.67], [2.63, 0.36, 37.21], [0.55, 3.19, 36.37], [2.14, 4.47, 35.91], [4.96, 11.13, 35.85], [2.06, 1.7, 34.89], [5.04, 2.69, 34.82], [3.45, 3.97, 34.36], [5.53, 1.14, 33.53], [3.94, 11.19, 33.07], [1.12, 4.53, 33.0], [4.02, 2.64, 32.05], [1.04, 1.64, 31.98], [2.63, 0.36, 31.52], [0.54, 3.19, 30.67], [2.18, 4.43, 30.3], [4.94, 11.14, 30.18], [2.05, 1.67, 29.15], [5.03, 2.7, 29.07], [3.46, 3.99, 28.72], [5.45, 1.12, 27.81], [3.96, 11.13, 27.35], [1.23, 4.53, 27.49], [3.8, 2.6, 26.1], [0.71, 1.52, 26.15], [2.36, 0.44, 26.17]], "largest_force_eV_per_A": 0.059}, "notes_on_the_results": {"warnings": ["The joined cell has rearranged, moving an atom of O in Ba₂ZnO₃ by 1.6 Å, and another search could end elsewhere."]}, "run_times": ["structure search with the learned potential PET-MAD and D3 (156 atoms): 413 s on 16 vCPUs (AMD EPYC).", "r²SCAN+rVV10 potentials and edges of a bulk crystal in our DFT code, 2 runs (12 to 24 atoms): 5 to 14 s each on 16 vCPUs (AMD EPYC).", "HSE06 band edges of a bulk crystal in our DFT code (24 atoms): 9 s on 60 vCPUs (AMD EPYC).", "HSE06 band edges of a bulk crystal in our DFT code (12 atoms): 12 s on 16 vCPUs (AMD EPYC).", "r²SCAN+rVV10 relaxation of a slab in our DFT code, 7 runs (72 to 156 atoms): 98 to 1,467 s each on 16 vCPUs (Intel Xeon).", "r²SCAN+rVV10 single point of a slab in our DFT code, 7 runs (72 to 156 atoms): 30 to 242 s each on 16 vCPUs (AMD EPYC, Intel Xeon)."]}